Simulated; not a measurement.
{"film": "amorphous In–Ga–Zn oxide (In:Ga:Zn = 1:2:1)", "defect": "one H in an oxygen vacancy", "series": "Single H atoms in oxygen vacancies in amorphous In–Ga–Zn oxide (In:Ga:Zn = 1:2:1), from site to site", "method": "Plane-wave PAW DFT in our DFT code, at the one k-point (¼, ¼, ¼) and at the film's own fixed lattice. r²SCAN found the structures, with the middle of a smooth cutoff at 330 eV in the searches and then at 540 eV. HSE06, DD-PBE0 and HISS are single points at those structures, at 510 eV. DD-PBE0 has 1/ε∞ = 0.287 of exact exchange, by the film's calculated ε∞, and HISS is a double range-separated hybrid. An even number of electrons was relaxed without spin, and then tested for a lower magnetic state in r²SCAN, but in the hybrids only at saddles with a narrow gap. \"HSE06, relaxed\" is no single point, but has each structure converged again in HSE06. At each charge DFT relaxed starting structures about the site, and for a full shell that stayed there a learned potential proposed more. The lowest form at the site was taken, which needn't be the lowest in the cell. Where hops were searched, it then settled, step by step, into any lower minimum that it reaches with its electrons kept, either over less than 0.2 eV or, if that minimum is no hop away, by a way no higher than its lowest hop. Values are for the settled form unless they say otherwise. Only forms with the H on metal were searched, and a hydroxyl beside trapped electrons may lie lower. Further electrons count as the defect's if a metal within 4.2 Å of the H has a good share of them, so their trap may be a new bond beside it. Some starts at −1 moved metals or an O by 1 to 3 Å to make room for one, and how fast such a form arises is unknown. The learned potential followed up only the first round of those starts, and only where that gave a new or lower form. A hop moves an O or H by over 1.5 Å to another site, or changes what an H is bonded to. It keeps any trapped electrons at every minimum and saddle on its way, and in r²SCAN has a barrier back of at least 0.15 eV. Its barrier is r²SCAN's highest saddle over the start, with no zero-point energy or correction for images. Where it has several, those within 0.1 eV of that one were tested too, and some lower ones, as where its prefactor is large. Its rate adds the waiting time over any of them that lengthens the wait by a quarter or more in some method. An untested one may still be the slowest. A rate is along that one way, and counts no time in any minimum but the start. A hop's end may fall further. A single hop may be undone, so these aren't the activation energies of diffusion. Climbing-image nudged elastic bands (NEBs) ran towards the likeliest neighbouring minima. A saddle was sought at each hump, and any that converged was relaxed down both sides, until saddles, or NEBs with no hump, joined the two ends, or a few rounds had run. The lowest hops found are given, with each sort of end in turn. Rates are from harmonic transition-state theory with quantum modes and no thermal expansion, times Skodje and Truhlar's tunnelling factor for a parabolic barrier. A prefactor is one saddle's rate divided by exp(−barrier/kT), so it includes the zero-point energy, which the barrier leaves out. Every method's rate has r²SCAN's prefactor, in which any other mode within 15 cm⁻¹ of zero counts as 15. The modes are the whole cell's, at the lower cutoff. Structures and charges are r²SCAN's. In, Ga and Zn count as bonded to O within 2.65, 2.35 and 2.5 Å, and to H within 2.45, 2.2 and 2.25. A bond to O is broken or made if it passes that by 0.15 Å on both sides. Coordinates are in Å from the O, the vacant site, the H or the middle of two H.", "film's_making": "The film is modelled by 8 cubic, periodic and stoichiometric cells of 171 atoms, with no surface and no hydrogen of their own. A learned potential cooled each from a melt, at 10 K/ps from 1,900 to 700 K, at no pressure. r²SCAN relaxed the cells to zero pressure, though a cube keeps a shear stress of about 1 GPa, and aged them: it put a vacancy (neutral, and +2) or a proton at each O, or a hydride beside each metal atom, relaxed, undid that and relaxed again, and kept any form that was over 0.04 eV lower with no O–O or metal–metal bond. A wider search can still find lower ones. A sputtered or ALD film isn't made so, and its structure may differ.", "known_errors": "At 34 sites r²SCAN's search was repeated with twice the effort and another seed. Of their 50 lowest barriers, 37 stayed within 0.05 eV. The rest moved by a median of 24%, and three several-fold, mostly as the defect began in another form. At the full cutoff and with opposite finite differences, 12 hops' r²SCAN prefactors moved by 0.08 of a decade (root mean square; 20%), but the harmonic approximation itself wasn't tested. Converged again in cells eight times as large, in r²SCAN at the lower cutoff, 61 barriers moved by 0.10 eV (root mean square; 12% of their mean), and most where the defect rearranges the film widely. Nine more had saddles whose filled level lay over r²SCAN's conduction edge or within 0.3 eV of it, and at least four of those ionised. Even with their electrons kept at the defect, the nine fell by 25% on average (17% in HSE06 at those structures), and two by over 75%. At the same structures, 31 r²SCAN barriers differed in VASP by 0.05 eV (root mean square; 6%). Against the RPA at the same structures, 36 barriers of defects with H were on average 12% lower in r²SCAN, and 7 to 8% in HSE06 and DD-PBE0, while HISS's scattered by 12%. For 24 of bare vacancies, the root mean square difference was 5% in HSE06 and DD-PBE0, 10% in r²SCAN and 14% in HISS.", "lab_check": "We found no measured barrier or rate that is known to be this defect's, so these values are unchecked. Models of films' anneals and transistors' drift that were built on like calculations have missed their tests against measurements.", "cell": {"atoms": "In18 Ga36 Zn18 O99", "side_Å": 13.02, "film's_density_g/cm³": 5.66}, "site": "cell 6, site 161 (InGaZn), an O that was chosen at random, apart from its cell's others", "charges": [{"charge": "+1", "start": {"vacant_O_site_in_the_perfect_film": {"its_metals_(and_how_many_O_each_has)": "Ga at 1.85 Å (5 O), Zn at 1.94 Å (4 O), In at 2.27 Å (5 O)", "Bader_charge_e": -1.31, "electron's_potential_energy_over_the_mean_at_O_eV": 0.33}, "hydrogen_is": "H on metal", "hydrogen": [{"nearest_O_Å": 2.894, "its_metals": "Ga at 1.66 Å (4 O), Zn at 1.78 Å (3 O)", "Bader_charge_e": -0.45}]}, "search": "36 relaxations at neighbouring places, 23 NEBs and 26 saddles", "hops": [{"hop": "from H on metal to a hydroxyl", "saddles_on_the_way": 1, "H_moves_Å": [2.57], "film's_change": {"furthest_move": "Zn by 0.82 Å", "move_over_0.5_Å": "1 Zn and 1 Ga", "bonds_broken": "1 Ga–O and 1 Zn–O", "bonds_made": "1 Zn–O"}, "saddle": {"its_unstable_mode_moves_most": "H", "hydrogen": [{"nearest_O_Å": 1.529, "its_metals": "Ga at 1.70 Å (3 O), Zn at 1.91 Å (3 O)", "Bader_charge_e": -0.06}], "atoms_within_3.5_Å_of_the_moving_H_xyz": "H 0.00 0.00 0.00; O -1.48 0.34 -0.19; Ga 0.61 1.02 -1.22; Zn 1.49 -0.48 1.09; O -0.07 -1.28 1.96; O 0.12 2.58 -0.16; Zn -1.66 -0.90 -1.95; O -0.35 0.30 -2.71; O 1.85 1.08 2.15; In -2.91 -0.88 0.86; Ga 1.41 2.61 1.30; In -2.14 2.42 -0.34; Ga -0.53 -3.03 1.59; O -1.90 -2.89 0.39", "imaginary_wavenumber_cm⁻¹": 1213}, "end": {"hydrogen_is": "a hydroxyl", "hydrogen": [{"nearest_O_Å": 0.977, "next_O_Å": 1.94, "between_those_O_Å": 2.8, "nearest_O's_metals": "In at 2.19 Å (5 O), In at 2.19 Å (6 O), Zn at 2.33 Å (4 O)", "Bader_charge_e": 0.6}], "trapped_electrons": {"of_the_highest_filled_level": "Ga with 3 O has 26% (and gains 0.88 e), Zn with 3 O has 18% (and gains 0.33 e)", "closest_of_those_metals": "Ga–Zn at 2.58 Å, against 3.11 in the perfect film"}}, "end_over_the_start_eV": {"r²SCAN": 0.03, "HSE06": -0.09, "DD-PBE0": -0.1, "HISS": -0.1, "HSE06, relaxed": -0.1}, "barrier_eV": {"r²SCAN": 1.69, "HSE06": 1.76, "DD-PBE0": 1.81, "HISS": 1.96, "HSE06, relaxed": 1.76}, "barrier's_range_across_methods": {"eV": 0.27, "percent_of_their_mean": 15}, "zero-point_change_eV": -0.05, "rates": {"100 °C": {"prefactor_THz": 120.0, "log10_of_the_rate_per_second": {"r²SCAN": -8.8, "HSE06": -9.7, "DD-PBE0": -10.3, "HISS": -12.4, "HSE06, relaxed": -9.7}, "range_in_decades": 3.6, "H's_rate_over_D's": 3.1}, "250 °C": {"prefactor_THz": 52.0, "log10_of_the_rate_per_second": {"r²SCAN": -2.6, "HSE06": -3.2, "DD-PBE0": -3.7, "HISS": -5.2, "HSE06, relaxed": -3.2}, "range_in_decades": 2.6, "H's_rate_over_D's": 2.0}, "400 °C": {"prefactor_THz": 38.0, "log10_of_the_rate_per_second": {"r²SCAN": 0.9, "HSE06": 0.4, "DD-PBE0": 0.0, "HISS": -1.1, "HSE06, relaxed": 0.4}, "range_in_decades": 2.0, "H's_rate_over_D's": 1.7}}}, {"hop": "from H on metal to a hydroxyl", "saddles_on_the_way": 1, "H_moves_Å": [2.89], "film's_change": {"furthest_move": "O by 1.02 Å", "move_over_0.5_Å": "2 O", "bonds_broken": "1 Ga–O and 1 Zn–O", "bonds_made": "2 Zn–O"}, "saddle": {"its_unstable_mode_moves_most": "H", "hydrogen": [{"nearest_O_Å": 1.377, "next_O_Å": 2.78, "between_those_O_Å": 3.7, "nearest_O's_metals": "Ga at 1.82 Å (4 O), Zn at 1.83 Å (3 O)", "its_metals": "Ga at 1.67 Å (3 O), Zn at 2.19 Å (3 O)", "Bader_charge_e": 0.06}], "atoms_within_3.5_Å_of_the_moving_H_xyz": "H 0.00 0.00 0.00; O 0.65 0.41 1.14; Ga -1.29 0.00 -1.06; Zn 0.12 -1.21 1.82; Ga -0.06 2.05 1.46; O -0.46 1.72 -2.13; O -1.61 2.49 0.47; O -3.06 -0.08 -0.22; O -1.64 -1.80 2.10; O 2.53 1.02 -1.82; In 3.17 -0.56 -0.65; Ga 1.07 1.03 -3.03; O 0.95 3.28 0.51; O -2.12 -0.39 -2.72", "imaginary_wavenumber_cm⁻¹": 925}, "end": {"hydrogen_is": "a hydroxyl", "hydrogen": [{"nearest_O_Å": 0.974, "next_O_Å": 2.01, "between_those_O_Å": 2.95, "nearest_O's_metals": "Ga at 1.90 Å (4 O), Zn at 2.06 Å (3 O), Zn at 2.27 Å (5 O)", "Bader_charge_e": 0.6}], "trapped_electrons": {"of_the_highest_filled_level": "Ga with 3 O has 23% (and gains 0.81 e), Zn with 3 O has 20% (and gains 0.39 e)", "closest_of_those_metals": "Ga–Zn at 2.46 Å, against 3.11 in the perfect film"}}, "end_over_the_start_eV": {"r²SCAN": 0.09, "HSE06": 0.09, "DD-PBE0": 0.12, "HISS": 0.24, "HSE06, relaxed": 0.09}, "barrier_eV": {"r²SCAN": 1.72, "HSE06": 1.8, "DD-PBE0": 1.85, "HISS": 1.96, "HSE06, relaxed": 1.81}, "barrier's_range_across_methods": {"eV": 0.24, "percent_of_their_mean": 13}, "zero-point_change_eV": -0.06, "rates": {"100 °C": {"prefactor_THz": 260.0, "log10_of_the_rate_per_second": {"r²SCAN": -8.8, "HSE06": -9.9, "DD-PBE0": -10.5, "HISS": -12.1, "HSE06, relaxed": -10.0}, "range_in_decades": 3.2, "H's_rate_over_D's": 2.4}, "250 °C": {"prefactor_THz": 150.0, "log10_of_the_rate_per_second": {"r²SCAN": -2.4, "HSE06": -3.2, "DD-PBE0": -3.6, "HISS": -4.7, "HSE06, relaxed": -3.2}, "range_in_decades": 2.3, "H's_rate_over_D's": 1.8}, "400 °C": {"prefactor_THz": 110.0, "log10_of_the_rate_per_second": {"r²SCAN": 1.2, "HSE06": 0.6, "DD-PBE0": 0.2, "HISS": -0.6, "HSE06, relaxed": 0.5}, "range_in_decades": 1.8, "H's_rate_over_D's": 1.6}}}, {"hop": "from H on metal to a hydroxyl", "saddles_on_the_way": 1, "H_moves_Å": [2.36], "film's_change": {"furthest_move": "O by 0.45 Å", "bonds_broken": "1 In–O"}, "saddle": {"its_unstable_mode_moves_most": "H", "hydrogen": [{"nearest_O_Å": 1.505, "its_metals": "Ga at 1.97 Å (4 O)", "Bader_charge_e": 0.06}], "atoms_within_3.5_Å_of_the_moving_H_xyz": "H 0.00 0.00 0.00; O 0.13 -1.04 -1.08; Ga -0.86 1.75 0.26; Zn 0.35 0.45 2.40; O -1.68 1.29 -1.49; Ga 1.79 -0.69 -1.85; O 2.89 -0.58 -0.37; Ga -0.94 -2.58 -1.13; Zn -3.00 0.11 -0.74; O 1.32 0.93 -2.64; O -2.71 1.39 0.98; O -2.60 -1.78 -1.19; In -0.76 0.56 -3.25; O 0.08 3.26 -1.02; O -1.29 -0.23 3.23", "imaginary_wavenumber_cm⁻¹": 1350}, "end": {"hydrogen_is": "a hydroxyl", "hydrogen": [{"nearest_O_Å": 0.973, "next_O_Å": 2.7, "between_those_O_Å": 3.1, "nearest_O's_metals": "Ga at 1.91 Å (4 O), Ga at 1.97 Å (4 O)", "Bader_charge_e": 0.58}], "trapped_electrons": {"of_the_highest_filled_level": "Ga with 4 O has 25% (and gains 0.82 e), Zn with 3 O has 20% (and gains 0.37 e)", "closest_of_those_metals": "Ga–Zn at 2.53 Å, against 3.11 in the perfect film"}}, "end_over_the_start_eV": {"r²SCAN": 0.44, "HSE06": 0.42, "DD-PBE0": 0.46, "HISS": 0.59, "HSE06, relaxed": 0.42}, "barrier_eV": {"r²SCAN": 1.75, "HSE06": 1.83, "DD-PBE0": 1.92, "HISS": 2.16, "HSE06, relaxed": 1.83}, "barrier's_range_across_methods": {"eV": 0.41, "percent_of_their_mean": 22}, "zero-point_change_eV": -0.13, "rates": {"100 °C": {"prefactor_THz": 6700.0, "log10_of_the_rate_per_second": {"r²SCAN": -7.8, "HSE06": -8.9, "DD-PBE0": -10.1, "HISS": -13.4, "HSE06, relaxed": -8.8}, "range_in_decades": 5.5, "H's_rate_over_D's": 5.2}, "250 °C": {"prefactor_THz": 1400.0, "log10_of_the_rate_per_second": {"r²SCAN": -1.7, "HSE06": -2.5, "DD-PBE0": -3.3, "HISS": -5.7, "HSE06, relaxed": -2.5}, "range_in_decades": 4.0, "H's_rate_over_D's": 2.5}, "400 °C": {"prefactor_THz": 770.0, "log10_of_the_rate_per_second": {"r²SCAN": 1.8, "HSE06": 1.2, "DD-PBE0": 0.5, "HISS": -1.3, "HSE06, relaxed": 1.2}, "range_in_decades": 3.1, "H's_rate_over_D's": 1.9}}}]}], "note_on_the_runs": "A run of rough relaxations has up to four, with the time of all and the steps of the longest.", "run_times": ["rough r²SCAN relaxations of a search, in our DFT code, 9 runs (171 atoms): 313 to 769 s each on 8 vCPUs (AMD EPYC, Intel Xeon).", "rough r²SCAN bands, with their saddles and descents, in our DFT code, 23 runs (171 atoms): 201 to 1,867 s each on 8 vCPUs (AMD EPYC).", "r²SCAN saddle search and single point, in our DFT code, 3 runs (171 atoms): 333 to 379 s each on 8 vCPUs (AMD EPYC).", "single points in HSE06, DD-PBE0, HISS, with the search for lower states, in our DFT code, 6 runs (171 atoms): 38 to 51 s each on one H200.", "HSE06 saddle search and single point, in our DFT code, 3 runs (171 atoms): 31 to 36 s each on one H200.", "r²SCAN relaxation and single point, in our DFT code, 3 runs (171 atoms): 275 to 328 s each on 8 vCPUs (AMD EPYC).", "HSE06 relaxation and single point, in our DFT code, 3 runs (171 atoms): 23 to 29 s each on one H200.", "the whole cell's rough r²SCAN force constants, by finite differences, in our DFT code, 4 runs (171 atoms): 180 to 209 s each on one H200."]}